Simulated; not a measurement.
{"series": "Ti clusters on bare InP(110)", "what_changes": "the number of atoms", "about": "These values are gathered from the members' own records, and the series may have further members that aren't given here. A pair of members is compared in the methods that have both. The methods disagree on it if two put it in opposite orders, each by more than any stated margin, and it's otherwise too close to tell if one is within that margin. Signs are counted likewise. A percentage is null where the mean size is within the margin. Agreement between methods doesn't show that they're right.", "quantities": [{"quantity": "energy per atom over the bulk metal, in eV", "methods_and_checks": ["Slab DFT in our DFT code, on the lowest flat and heaped clusters that a search with learned potentials and DFT found. Each semilocal method relaxed those, and any hybrid's or VASP's values are single points. A positive binding is a gain. One that breaks or much stretches a bond of the slab counts as reacted, and is used only where no other was found, or where most clusters react. A cluster is heaped if an atom sits on top of others, or stands over 1.2 Å above one and clearly further from the slab, so an upright one counts. Any other is called flat, and can be tilted, puckered or even three-dimensional. Either may be a saddle. This method missed our own marks against measurements. In r²SCAN+rVV10, dimers' binding on metals had a median error of 47% (0.09 eV; always guessing the measured median gives 34%), too strong in 6 of 14, with the right sign in 10 of 11 changes over 0.1 eV. Lone atoms' binding, nearly all on metals, had a median error of 26% (0.53 eV; always guessing the measured median gives 15%), too strong in 21 of 26, with the right sign in 48 of 62 changes over 0.1 eV. Whether the flat cluster of six is the lower gave the observed wetting in 50 of 59 pairs, and wrongly said 'wets' in 9 and 'does not wet' in 0, while guessing that metals alone are wetted gets 50. No nitride, silica or passivated face was among these. The search can miss a form's lowest cluster, and the slab, its mesh or a sheet's cell can be too small. A search of twice the effort from another seed, on 25 random pairs whose surface mostly stays intact, ended over 0.1 eV lower for 8 of 129 structures and as much higher for 1 (by at most 1.2 eV, or 11% of that one's binding against free atoms). It found 6 forms that the first hadn't, and missed 3. With a denser mesh (and a metal one layer thicker) or a wider sheet, the binding per atom of 12 clusters of four against free atoms moved by at most 0.09 eV (2%). Heaped less flat moved by at most 0.11 eV (10% of its mean size), but for one case whose new search missed the lowest heap, by 2.0 eV."], "members": [{"member": "2 atoms", "note": "The surface reacts, and a lower structure may well have been missed.", "r²SCAN+rVV10": 0.48, "PBEsol": 0.41, "rev-vdW-DF2": 0.3}, {"member": "3 atoms", "note": "The surface reacts, and a lower structure may well have been missed.", "r²SCAN+rVV10": -0.04, "PBEsol": -0.09, "rev-vdW-DF2": -0.2}], "agreement": {"margin": 0.04, "all methods": {"on_each_member's_sign": {"agree": 1, "disagree": 0, "too_close_to_tell": 1}, "on_each_pair's_order": {"agree": 1, "disagree": 0}}, "PBEsol against r²SCAN+rVV10": {"on_each_member's_sign": {"agree": 1, "disagree": 0, "too_close_to_tell": 1}, "on_each_pair's_order": {"agree": 1, "disagree": 0}, "mean_difference": -0.06, "mean_absolute_difference_as_percent_of_the_mean_size": 23.1, "mean_absolute_difference_in_changes_between_members_as_percent_of_their_mean_size": 3.8}, "rev-vdW-DF2 against r²SCAN+rVV10": {"on_each_member's_sign": {"agree": 1, "disagree": 0, "too_close_to_tell": 1}, "on_each_pair's_order": {"agree": 1, "disagree": 0}, "mean_difference": -0.17, "mean_absolute_difference_as_percent_of_the_mean_size": 65.4, "mean_absolute_difference_in_changes_between_members_as_percent_of_their_mean_size": 3.8}}}]}